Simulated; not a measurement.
{"material": "P-4m2 CdZnTe₂(100) [zincblende (110)] on F-43m CdSe(110)", "family": "junctions of semiconductors and insulators", "design": {"substrate": "CdSe F-43m", "film": "CdZnTe2", "fit": 1}, "method": "One abrupt interface between two stoichiometric slabs in vacuum, at 0 K, with the film strained to the substrate. Indices are on the axes of each space group's standard setting. Each crystal was relaxed beforehand in r²SCAN+rVV10 in VASP. The learned potential PET-MAD ranked its faces and endings, and with D3 chose the arrangement, and but for magnetic metals and some other magnets set the film's thinning and inner displacements and each slab's far face, which DFT holds as they are. r²SCAN+rVV10 in our DFT code (PAW, 480 eV, dipole correction) relaxed up to 6 Å on each side of the interface, and the same atoms of each slab alone, for up to three pairs of endings. The values are those of the pair with the highest work of separation less the cost of its two cuts, which is the potential's less what the bare slabs gain in DFT. Band edges are those of the unstrained bulk crystals in HSE06, plus any spin–orbit shift from r²SCAN in VASP, lined up by the atoms' potentials in each slab's middle, and followed to the interface along any field there.", "check_against_measurements": {"summary": "The valence offsets were compared with published measurements on 103 pairs, whatever face was measured, and the conduction offsets on 40, many of them derived from measured gaps. They were 0.91 and 0.93 eV off (root mean square). Half of the valence offsets were within 0.38 eV, but 19 missed by over 1 eV, and the worst by 3.9 eV. Sorted afterwards, those with a face that is said to be made neutral by a partly filled plane, or with a warning of a field, did no better than predicting no change, and those with a gap of over 6 eV were about 1.2 eV off. The work and the dipole are unchecked. About a fifth of the library was added after this comparison: most of its magnets, ordered alloys and semimetals, every crystal of over 24 atoms, and those with Pr, Nd or a noble gas.", "properties": {"valence offset": {"bar": "missed, with a mean error in a change of 0.92 eV, against a bar of 0.35 and 1.76 for predicting no change", "least_change_taken_as_resolved": "0.95 eV"}, "conduction offset": {"bar": "missed, with a mean error in a change of 0.70 eV, against a bar of 0.35 and 1.42 for predicting no change", "least_change_taken_as_resolved": "0.95 eV"}}}, "known_limit": "Our DFT code often warns that a k-mesh, which is shifted off Γ, lacks the crystal's symmetry. For 107 bulk crystals with that warning, the HSE06 gaps were within 0.1 eV of VASP's. Its effect on the slabs is untested.", "warnings": ["Under this face, CdZnTe₂'s ordered cell has planes with unlike shares of Cd and Zn, where a random alloy's are alike. So its bare levels and the values belong to this ordering and ending, and needn't be the alloy's.", "CdZnTe₂ is a small ordered cell, which stands for a crystal whose mixed atoms are usually disordered. Its gap and band edges may differ from a random one's by a few tenths of an eV.", "Nothing tests how far the two crystals would react in time, or whether this interface could be grown. Other faces, endings or oxygen contents can give very different values."], "substrate": {"formula": "CdSe", "space_group": "F-43m", "lattice_lengths_A": [6.111, 6.111, 6.111], "face": "(110)", "cells_in_the_ending": 1, "outer_planes_before_relaxing": "CdSe, CdSe at 2.2 Å", "on_the_relaxed_bare_face": "each element's outermost atom lies at a depth of 0.0 Å for Se and 0.7 Å for Cd", "hse06_gap_eV": 1.39, "r2scan_rvv10_gap_without_spin_orbit_coupling_eV": 1.01, "spin_orbit_coupling_included": true, "bare_ionisation_energy_eV": 6.18, "bare_electron_affinity_eV": 4.79}, "film": {"formula": "CdZnTe2", "space_group": "P-4m2", "lattice_lengths_A": [4.431, 4.431, 6.381], "face": "(100)", "cells_in_the_ending": 1, "outer_planes_before_relaxing": "CdTe, ZnTe at 2.2 Å", "on_the_relaxed_bare_face": "each element's outermost atom lies at a depth of 0.0 Å for Te, 0.8 Å for Cd and 2.4 Å for Zn", "note": "The lattice lengths are the unstrained crystal's, and the bare levels the strained film's.", "hse06_gap_eV": 1.53, "r2scan_rvv10_gap_without_spin_orbit_coupling_eV": 1.36, "spin_orbit_coupling_included": true, "bare_ionisation_energy_eV": 5.28, "bare_electron_affinity_eV": 3.75}, "fit": "1 cell of CdZnTe₂(100) on 1 of CdSe(110), with [010] along [1-10], in 26.4 Å² and 42 atoms; the film is strained by −2.5% and −4.2% in the plane and +3.3% along its normal", "values": {"valence_offset_eV": 0.75, "conduction_offset_eV": 0.89, "work_of_separation_J_per_m2": 0.9, "shortest_distance_across_A": 2.62, "interface_dipole_eV": -0.16, "alignment": "staggered (type II), with the lower conduction edge in CdSe and the higher valence edge in CdZnTe₂"}, "standard_errors": {"work_of_separation_J_per_m2": 0.01, "valence_offset_eV": 0.01, "conduction_offset_eV": 0.01, "interface_dipole_eV": 0.07, "shortest_distance_across_A": 0.08}, "definitions": {"valence_offset_eV": "The film's valence edge less the substrate's.", "conduction_offset_eV": "The film's conduction edge less the substrate's.", "work_of_separation_J_per_m2": "The energy to part the interface into two relaxed slabs, with the film still strained.", "shortest_distance_across_A": "The shortest distance between an atom of the substrate and one of the film.", "interface_dipole_eV": "How far joining raises the film's levels against the substrate's, from where a common vacuum level puts them.", "standard_errors": "Rough allowances for tied endings, a field in a slab, charge in r²SCAN's bands or a semimetal's gap on the k-mesh. They aren't statistical, and leave out the method's own error."}, "search": ["the learned potential PET-MAD, with D3's dispersion, relaxed 32 placings of 2 pairs of endings, and has a work of separation of 0.92 J/m² for this one", "CdSe ends, before relaxing and in one cell of its face, in CdSe, CdSe at 2.2 Å", "CdZnTe₂ ends, before relaxing and in one cell of its face, in CdTe, ZnTe at 2.2 Å", "CdZnTe₂'s indices are on its ordered cell's axes, and its (100) is the (110) face of its parent zincblende"], "other_endings": ["in the same DFT with CdZnTe₂ ending in ZnTe, CdTe at 2.2 Å, which ranks 0.02 J/m² behind: valence offset +0.77 eV, conduction offset +0.91 eV, dipole −0.02 eV and work of separation 0.88 J/m², with a bare ionisation energy of 5.39 eV for CdZnTe₂ and Zn–Se nearest across (its joined cell's furthest atom, of Cd, moved 0.09 Å)", "another pair of endings ties with the first, in this ranking or in the potential's alone, so its values could have come first"], "bonding": "shortest distance across 2.62 Å (Cd–Se, the film's atom first); contacts within 1.17 times their covalent radii and 0.7 Å of both atoms' shortest: Cd–Se 3.8 per nm² at 2.62 Å, Te–Cd 3.8 per nm² at 2.80 Å", "structure": {"cell_A": [[4.321, 0.0, 0.0], [0.0, 6.111, 0.0], [0.0, 0.0, 60.48]], "symbols": "Cd Se Cd Se Cd Se Cd Se Cd Se Cd Se Cd Se Cd Se Cd Se Cd Se Cd Se Zn Te Cd Te Zn Te Cd Te Zn Te Cd Te Zn Te Cd Te Zn Te Cd Te", "substrate_atoms": 22, "positions_from_the_learned_potential_A": [[0.0, 0.48, 8.52], [2.17, 1.69, 7.78], [2.17, 3.07, 10.01], [0.0, 4.6, 10.18], [0.01, 0.04, 12.33], [2.16, 1.57, 12.25], [2.16, 3.06, 14.44], [0.0, 4.58, 14.44], [0.0, 0.0, 16.6], [2.16, 1.53, 16.6], [2.16, 3.06, 18.76], [0.0, 4.58, 18.76], [0.0, 0.0, 20.92], [2.16, 1.53, 20.92], [2.16, 3.06, 23.08], [0.0, 4.58, 23.08], [4.32, 0.01, 25.23], [2.15, 1.53, 25.24], [2.15, 3.09, 27.36], [4.31, 4.6, 27.4], [4.31, 0.01, 29.56], [2.15, 1.53, 29.5], [4.3, 0.31, 51.84], [2.14, 1.44, 52.7], [2.15, 2.82, 50.26], [4.3, 4.6, 50.03], [4.31, 6.02, 47.83], [2.15, 1.37, 47.83], [2.14, 2.95, 45.54], [4.3, 4.68, 45.54], [4.31, 6.02, 43.25], [2.15, 1.37, 43.25], [2.14, 2.95, 40.96], [4.3, 4.68, 40.96], [4.31, 6.02, 38.67], [2.15, 1.37, 38.67], [2.15, 2.92, 36.36], [4.31, 4.65, 36.42], [4.31, 5.99, 34.16], [2.14, 1.34, 34.07], [2.15, 2.89, 31.73], [4.31, 4.62, 31.92]], "relaxed_positions_A": [[0.0, 0.48, 8.52], [2.17, 1.69, 7.78], [2.17, 3.07, 10.01], [0.0, 4.6, 10.18], [0.01, 0.04, 12.33], [2.16, 1.57, 12.25], [2.16, 3.06, 14.44], [0.0, 4.58, 14.44], [0.0, 0.0, 16.6], [2.16, 1.53, 16.6], [2.16, 3.06, 18.76], [0.0, 4.58, 18.76], [0.0, 0.0, 20.92], [2.16, 1.53, 20.92], [2.16, 3.06, 23.08], [0.0, 4.58, 23.08], [4.31, 0.01, 25.23], [2.15, 1.53, 25.23], [2.15, 3.09, 27.37], [4.31, 4.6, 27.39], [4.31, 0.02, 29.55], [2.15, 1.53, 29.49], [4.3, 0.3, 51.86], [2.14, 1.43, 52.71], [2.15, 2.81, 50.27], [4.3, 4.59, 50.04], [4.31, 6.01, 47.84], [2.15, 1.36, 47.84], [2.14, 2.94, 45.55], [4.3, 4.67, 45.55], [4.31, 6.01, 43.27], [2.15, 1.36, 43.27], [2.14, 2.94, 40.98], [4.3, 4.67, 40.98], [4.31, 6.01, 38.69], [2.15, 1.36, 38.69], [2.15, 2.91, 36.37], [4.31, 4.64, 36.43], [4.3, 5.98, 34.17], [2.14, 1.34, 34.07], [2.14, 2.88, 31.74], [4.31, 4.62, 31.91]], "largest_force_eV_per_A": 0.012}, "run_times": ["structure search with the learned potential PET-MAD and D3 (42 atoms): 85 s on 16 vCPUs (Intel Xeon).", "r²SCAN+rVV10 potentials and edges of a bulk crystal in our DFT code, 2 runs (2 to 4 atoms): 5 to 6 s each on 16 vCPUs (AMD EPYC, Intel Xeon).", "HSE06 band edges of a bulk crystal in our DFT code, 2 runs (2 to 4 atoms): 8 to 11 s each on 16 vCPUs (AMD EPYC, Intel Xeon).", "r²SCAN+rVV10 relaxation of a slab in our DFT code, 5 runs (20 to 42 atoms): 30 to 178 s each on 16 vCPUs (AMD EPYC).", "r²SCAN+rVV10 single point of a slab in our DFT code, 5 runs (20 to 42 atoms): 18 to 77 s each on 16 vCPUs (AMD EPYC)."]}